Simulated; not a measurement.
{"formula": "Ca4PtCu", "space_group": "C2/c", "property": "orbital make-up of the electronic states", "method": {"name": "r²SCAN, with Löwdin's projections of the states", "program": "our DFT code", "known_error": "In our tests on 61 crystals, our DFT code and VASP agreed within 0.05 eV on a centre and 1 point on a share nine times in ten, but another choice of orbitals often changes a share by 10 to 60% of itself, and typically moves a centre by 0.1 eV, or by 0.3 for an early metal's d and 0.7 for a metal's p."}, "notes": ["Our DFT code projects the states on free atoms' orbitals, made orthogonal by Löwdin's method, and our own script averages over energy, so counts and shares are approximate.", "A shell's centre is the mean energy of the middle 80% of its filled states, over all its element's atoms, and its marks are the means around their 10% and 90% points. Its count includes its share of the bonds, so a formally empty shell has one too.", "Energies are from the Fermi level, and states are counted down to −12 eV. A shell may have gaps between its marks, so its centre is a mean and needn't be a level. Weight in a distant band can pull a mark far out, and the centre too.", "Densities of states are of both spins, and are converged to about 5%, except beside narrow peaks and in dips. Those at the Fermi level are averaged over about 0.1 eV, so beside a steep edge they take in its tail.", "The empty d shell of Ca is projected on for the shares, and not for the counts.", "The d shell of Ca is wide enough to take in part of the neighbours' states, so its weight at the Fermi level can be too high.", "These states are calculated without spin–orbit coupling, which would split Pt 5d."], "caution": "Some of these results are doubtful; see the notes after them.", "structure": {"cell": {"a": 9.34, "b": 13.512, "c": 6.665, "beta": 124.77}, "sites": [["Ca", "8f", 0.1233, 0.1749, 0.0939], ["Ca", "8f", 0.2017, 0.4403, 0.2637], ["Pt", "4e", 0, 0.0033, 0.25], ["Cu", "4e", 0, 0.636, 0.25]], "relaxed_in": "r²SCAN", "starting_structure": "a guess, made by putting other elements into a known structure and scaling its cell"}, "values": {"filled_shells": {"Pt 5d": {"electrons_per_atom": 9.5, "centre_eV": -3.21, "lower_mark_eV": -3.7, "upper_mark_eV": -2.5}, "Cu 3d": {"electrons_per_atom": 9.9, "centre_eV": -2.85, "lower_mark_eV": -3.0, "upper_mark_eV": -2.8}}, "states_at_the_fermi_level_per_eV_per_atom": 0.53, "mean_states_per_eV_per_atom_in_ranges_from_the_fermi_level": {"−1.5 to 0 eV": 0.47, "−0.3 to 0 eV": 0.51, "0 to 0.3 eV": 0.62, "0 to 1.5 eV": 0.9}, "shares_at_the_fermi_level_percent": {"Ca 3d": 53, "Pt 5d": 3, "Cu 3d": 1, "the rest": 43}, "states_at_the_fermi_level_per_eV_per_atom_of_its_element": {"Ca 3d": 0.42, "Pt 5d": 0.1, "Cu 3d": 0.037}}, "ground_state": {"method": "r²SCAN", "program": "our DFT code", "energy_above_hull_meV_per_atom": 73, "magnetic_order": "none"}, "notes_on_the_results": {"notes": ["Within 1.5 eV of the Fermi level the density of states, per eV and atom and averaged over about 0.1 eV, is highest (1.21) at +1.40 eV. Within 1.5 eV of the Fermi level it is lowest (0.38) at −0.85 eV.", "The rest of the states lies in shells that aren't named, such as most elements' outer s, or in no orbital, as between the atoms. At the Fermi level it is so large that the named shells are a poor description. Most metals' empty p shells aren't projected on, so their neighbours' counts and shares take in part of that weight."]}, "run_times": {"this_property": ["Our DFT code, r²SCAN single point with density of states, 2 runs (12 atoms, 6×6×6 k-mesh, 11×11×11 k-mesh for the density of states): 62 to 63 s each on 16 vCPUs (AMD EPYC).", "Of these, the runs added for the analysis of the shells (methods run: r²SCAN) used 17 vCPU-minutes.", "Of these, the runs added for the analysis of the Fermi level (methods run: r²SCAN) used 17 vCPU-minutes.", "A calculation may also rest on runs that weren't added for it."]}}